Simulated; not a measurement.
{"material": "Im-3 IrSb₃(110) on P-3m1 CaZn₂P₂(10-11)", "family": "junctions of semiconductors and insulators", "design": {"substrate": "CaZn2P2", "film": "IrSb3", "fit": 1}, "method": "One abrupt interface between two stoichiometric slabs in vacuum, at 0 K, with the film strained to the substrate. Indices are on the axes of each space group's standard setting. Each crystal was relaxed beforehand in r²SCAN+rVV10 in VASP. The learned potential PET-MAD ranked its faces and endings, and with D3 chose the arrangement, and but for magnetic metals and some other magnets set the film's thinning and inner displacements and each slab's far face, which DFT holds as they are. r²SCAN+rVV10 in our DFT code (PAW, 480 eV, dipole correction) relaxed up to 6 Å on each side of the interface, and the same atoms of each slab alone, for up to three pairs of endings. The values are those of the pair with the highest work of separation less the cost of its two cuts, which is the potential's less what the bare slabs gain in DFT. A further search with PET-MAD and D3 then tried IrSb₃(110) with further neutral cuts. Its best pair of endings was relaxed in the same way, with its next if that was within 0.5 J/m², unless the potential put them over 1.5 J/m² behind the first search's best. They're ranked against single points of the first search's leading pair on that build, whose relaxed bare substrate they use where they share it. In that ranking the cuts' costs are from the bare slabs' DFT energies. Any lead of under 0.4 J/m² then counts as a tie, as does one against a further pair that rests on the cost of a slab whose two faces are unlike. Band edges are those of the unstrained bulk crystals in HSE06, plus any spin–orbit shift, lined up by the atoms' potentials in each slab's middle, and followed to the interface along any field there. The spin–orbit shifts of CaZn₂P₂ and IrSb₃ are from r²SCAN in VASP.", "check_against_measurements": {"summary": "The valence offsets were compared with published measurements on 103 pairs, whatever face was measured, and the conduction offsets on 40, many of them derived from measured gaps. They were 0.91 and 0.93 eV off (root mean square). Half of the valence offsets were within 0.38 eV, but 19 missed by over 1 eV, and the worst by 3.9 eV. Sorted afterwards, those with a face that is said to be made neutral by a partly filled plane, or with a warning of a field, did no better than predicting no change, and those with a gap of over 6 eV were about 1.2 eV off. The work and the dipole are unchecked. About a fifth of the library was added after this comparison: most of its magnets, ordered alloys and semimetals, every crystal of over 24 atoms, and those with Pr, Nd or a noble gas.", "properties": {"valence offset": {"bar": "missed, with a mean error in a change of 0.92 eV, against a bar of 0.35 and 1.76 for predicting no change", "least_change_taken_as_resolved": "0.95 eV"}, "conduction offset": {"bar": "missed, with a mean error in a change of 0.70 eV, against a bar of 0.35 and 1.42 for predicting no change", "least_change_taken_as_resolved": "0.95 eV"}}}, "warnings": ["Nothing tests how far the two crystals would react in time, or whether this interface could be grown. Other faces, endings or oxygen contents can give very different values."], "caution": "Some of these results are doubtful; see the notes after them.", "substrate": {"formula": "CaZn2P2", "space_group": "P-3m1", "lattice_lengths_A": [4.004, 4.004, 6.79], "face": "(10-11)", "cells_in_the_ending": 1, "outer_planes_before_relaxing": "Zn, CaP at 0.8 Å, P at 1.1 Å, Zn at 1.9 Å", "on_the_relaxed_bare_face": "each element's outermost atom lies at a depth of 0.0 Å for Zn, 0.1 Å for P and 0.4 Å for Ca", "hse06_gap_eV": 1.5, "r2scan_rvv10_gap_without_spin_orbit_coupling_eV": 1.08, "spin_orbit_coupling_included": true, "bare_ionisation_energy_eV": 4.21, "bare_electron_affinity_eV": 2.72}, "film": {"formula": "IrSb3", "space_group": "Im-3", "lattice_lengths_A": [9.291, 9.291, 9.291], "face": "(110)", "cells_in_the_ending": 1, "outer_planes_before_relaxing": "Ir, Sb₃ at 1.1 Å, Sb₂ at 2.2 Å (the cut goes through a plane of Ir₂, and leaves it partly filled, with Ir)", "on_the_relaxed_bare_face": "each element's outermost atom lies at a depth of 0.0 Å for Ir and 0.6 Å for Sb", "note": "The lattice lengths are the unstrained crystal's, and the bare levels the strained film's.", "hse06_gap_eV": 0.7, "r2scan_rvv10_gap_without_spin_orbit_coupling_eV": 0.42, "spin_orbit_coupling_included": true, "bare_ionisation_energy_eV": 4.34, "bare_electron_affinity_eV": 3.64}, "fit": "1 cell of IrSb₃(110) on 2 of CaZn₂P₂(10-11), with [1-11] along [2-1-1-3], in 61.1 Å² and 144 atoms; the film is strained by +4.5% and −4.3% in the plane and +0.5% along its normal", "values": {"valence_offset_eV": 0.26, "conduction_offset_eV": -0.54, "work_of_separation_J_per_m2": 1.2, "shortest_distance_across_A": 2.29, "interface_dipole_eV": 0.39, "alignment": "straddling (type I), with the lower conduction edge in IrSb₃ and the higher valence edge in IrSb₃"}, "standard_errors": {"work_of_separation_J_per_m2": 0.26, "valence_offset_eV": 0.15, "conduction_offset_eV": 0.15, "interface_dipole_eV": 0.28, "shortest_distance_across_A": 0.17}, "definitions": {"valence_offset_eV": "The film's valence edge less the substrate's.", "conduction_offset_eV": "The film's conduction edge less the substrate's.", "work_of_separation_J_per_m2": "The energy to part the interface into two relaxed slabs, with the film still strained.", "shortest_distance_across_A": "The shortest distance between an atom of the substrate and one of the film.", "interface_dipole_eV": "How far joining raises the film's levels against the substrate's, from where a common vacuum level puts them.", "standard_errors": "Rough allowances for tied endings, a field in a slab, charge in r²SCAN's bands or a semimetal's gap on the k-mesh. They aren't statistical, and leave out the method's own error."}, "search": ["the learned potential PET-MAD, with D3's dispersion, relaxed 32 placings in its first search and 32 more in its further one, and has a work of separation of 1.32 J/m² for the reported placing", "CaZn₂P₂ ends, before relaxing and in one cell of its face, in Zn, CaP at 0.8 Å, P at 1.1 Å, Zn at 1.9 Å", "IrSb₃ ends, before relaxing and in one cell of its face, in Ir, Sb₃ at 1.1 Å, Sb₂ at 2.2 Å (the cut goes through a plane of Ir₂, and leaves it partly filled, with Ir)"], "other_endings": ["in the same functional, on the later build, with IrSb₃ ending in Sb₃, Ir₂ at 1.2 Å, Sb₃ at 2.3 Å, which ranks 0.23 J/m² behind: valence offset +0.56 eV, conduction offset −0.24 eV, dipole +0.93 eV and work of separation 0.73 J/m², with a bare ionisation energy of 4.58 eV for IrSb₃ and Ir–Zn nearest across (its joined cell's furthest atom, of Zn, moved 0.62 Å)", "in the same functional, on the later build, with IrSb₃ ending in Sb₂, Ir₂Sb₂ at 1.1 Å, Sb₂ at 2.1 Å, which ranks 0.27 J/m² behind: valence offset +0.40 eV, conduction offset −0.40 eV, dipole +0.95 eV and work of separation 0.68 J/m², with a bare ionisation energy of 4.76 eV for IrSb₃ and Sb–P nearest across (its joined cell's furthest atom, of Zn, moved 0.30 Å)"], "bonding": "shortest distance across 2.29 Å (Ir–P, the film's atom first); contacts within 1.17 times their covalent radii and 0.7 Å of both atoms' shortest: Ir–P 1.6 per nm² at 2.29 Å, Sb–Zn 1.6 per nm² at 2.61 Å, Ir–Zn 1.6 per nm² at 2.71 Å, Sb–Ca 3.3 per nm² at 3.22–3.24 Å", "structure": {"cell_A": [[2.002, 7.624, 0.0], [-8.007, 0.0, 0.0], [0.0, 0.0, 64.0]], "symbols": "Zn P Ca P Zn Zn P Ca P Zn Zn P Ca P Zn Zn P Ca P Zn Zn P Ca P Zn Zn P Ca P Zn Zn P Ca P Zn Zn P Ca P Zn Zn P Ca P Zn Zn P Ca P Zn Zn P Ca P Zn Zn P Ca P Zn Zn P Ca P Zn Zn P Ca P Zn Zn P Ca P Zn Zn P Ca P Zn Ir Sb Sb Sb Sb Sb Sb Ir Ir Sb Sb Sb Sb Sb Sb Ir Ir Sb Sb Sb Sb Sb Sb Ir Ir Sb Sb Sb Sb Sb Sb Ir Ir Sb Sb Sb Sb Sb Sb Ir Ir Sb Sb Sb Sb Sb Sb Ir Ir Sb Sb Sb Sb Sb Sb Ir Ir Sb Sb Sb Sb Sb Sb Ir", "substrate_atoms": 80, "positions_from_the_learned_potential_A": [[-2.0, 0.92, 6.9], [-4.0, 2.11, 7.06], [-2.01, 4.2, 7.34], [-4.01, 6.28, 7.48], [-2.0, 7.33, 8.35], [-4.0, 2.48, 9.47], [-2.0, 3.66, 10.19], [-4.01, 5.78, 10.42], [-4.01, 0.27, 10.67], [-2.0, 1.43, 11.33], [-2.0, 4.09, 12.57], [-4.0, 5.25, 13.28], [-2.0, 7.36, 13.5], [-2.0, 1.86, 13.71], [-4.0, 3.01, 14.42], [-4.0, 5.67, 15.66], [-2.0, 6.82, 16.37], [-2.0, 1.32, 16.58], [-4.0, 3.43, 16.8], [-2.0, 4.59, 17.51], [-2.0, 7.25, 18.75], [-2.0, 0.78, 19.46], [-4.0, 2.89, 19.67], [-2.0, 5.01, 19.89], [-4.0, 6.16, 20.6], [-2.0, 1.2, 21.84], [-4.0, 2.35, 22.54], [-2.0, 4.47, 22.76], [-4.0, 6.59, 22.98], [-4.0, 0.12, 23.69], [-4.0, 2.77, 24.94], [-1.99, 3.94, 25.58], [-3.99, 6.04, 25.86], [-4.0, 0.56, 26.07], [-1.98, 1.7, 26.79], [-2.03, 4.34, 27.97], [-3.99, 5.52, 28.7], [-4.03, 0.02, 28.99], [-1.97, 2.13, 29.17], [-3.99, 3.28, 29.63], [-6.01, 0.92, 6.9], [-0.0, 2.11, 7.06], [-6.01, 4.2, 7.34], [-0.0, 6.28, 7.48], [-6.01, 7.33, 8.35], [0.0, 2.48, 9.47], [-6.01, 3.66, 10.19], [-0.0, 5.78, 10.42], [-0.0, 0.27, 10.67], [-6.01, 1.43, 11.33], [-6.01, 4.09, 12.57], [0.0, 5.25, 13.28], [-6.01, 7.36, 13.5], [-6.01, 1.86, 13.71], [0.0, 3.01, 14.42], [-0.0, 5.67, 15.66], [-6.01, 6.82, 16.37], [-6.01, 1.32, 16.58], [-0.0, 3.43, 16.8], [-6.01, 4.59, 17.51], [-6.01, 7.25, 18.75], [-6.01, 0.78, 19.46], [0.0, 2.89, 19.67], [-6.01, 5.01, 19.89], [0.0, 6.16, 20.6], [-6.01, 1.2, 21.84], [0.0, 2.35, 22.54], [-6.01, 4.47, 22.76], [-0.0, 6.59, 22.98], [0.0, 0.12, 23.69], [0.0, 2.76, 24.93], [-6.01, 3.94, 25.58], [-0.0, 6.05, 25.86], [-0.0, 0.53, 26.06], [-6.03, 1.72, 26.78], [-5.95, 4.35, 27.95], [0.0, 5.55, 28.68], [-7.98, 0.01, 28.98], [-6.03, 2.15, 29.14], [-0.0, 3.3, 29.79], [-5.2, 1.81, 57.1], [-4.36, 7.3, 56.49], [-2.18, 5.23, 56.4], [-6.56, 3.8, 56.33], [-3.74, 1.69, 55.1], [-0.11, 6.96, 55.1], [-0.17, 2.6, 54.25], [-2.59, 3.8, 54.15], [-5.68, 7.54, 54.18], [-5.01, 4.94, 54.13], [-1.61, 5.85, 52.94], [-5.43, 0.49, 53.03], [-6.6, 3.81, 52.02], [-0.94, 0.11, 51.86], [-2.82, 2.48, 51.86], [-0.13, 5.68, 50.81], [-5.14, 1.87, 50.81], [-1.33, 3.63, 49.77], [-7.46, 1.27, 49.77], [-1.68, 7.56, 49.64], [1.27, 5.52, 48.6], [-4.95, 3.24, 48.59], [-3.22, 6.39, 47.56], [-5.64, 7.59, 47.51], [-2.64, 3.78, 47.51], [-2.05, 1.16, 47.47], [-6.55, 2.04, 46.42], [-0.33, 4.31, 46.43], [-1.59, 7.62, 45.38], [-3.94, 3.93, 45.25], [-5.82, 6.29, 45.25], [-5.14, 1.87, 44.21], [-0.13, 5.68, 44.21], [-4.33, 7.44, 43.17], [-2.45, 5.08, 43.17], [-6.68, 3.74, 43.04], [-3.73, 1.7, 42.0], [0.06, 7.06, 41.98], [-0.22, 2.58, 40.95], [-2.63, 3.78, 40.91], [-5.64, 7.59, 40.91], [-5.05, 4.97, 40.86], [-1.54, 5.85, 39.81], [-5.33, 0.5, 39.83], [-6.6, 3.81, 38.78], [-0.94, 0.11, 38.65], [-2.82, 2.48, 38.65], [-0.13, 5.68, 37.6], [-5.14, 1.87, 37.6], [-1.32, 3.61, 36.54], [-7.44, 1.26, 36.54], [-1.67, 7.56, 36.4], [1.25, 5.59, 35.35], [-4.94, 3.33, 35.48], [-3.22, 6.36, 34.31], [-5.6, 7.62, 34.23], [-2.67, 3.74, 34.27], [-2.06, 1.12, 34.16], [-6.44, 2.19, 33.3], [-0.36, 4.34, 33.17], [-1.61, 7.42, 32.14], [-4.26, 3.79, 32.16], [-5.78, 6.33, 31.92], [-0.07, 5.66, 31.0]], "relaxed_positions_A": [[-2.0, 0.92, 6.9], [-4.0, 2.11, 7.06], [-2.01, 4.2, 7.34], [-4.01, 6.28, 7.48], [-2.0, 7.33, 8.35], [-4.0, 2.48, 9.47], [-2.0, 3.66, 10.19], [-4.01, 5.78, 10.42], [-4.01, 0.27, 10.67], [-2.0, 1.43, 11.33], [-2.0, 4.09, 12.57], [-4.0, 5.25, 13.28], [-2.0, 7.36, 13.5], [-2.0, 1.86, 13.71], [-4.0, 3.01, 14.42], [-4.0, 5.67, 15.66], [-2.0, 6.82, 16.37], [-2.0, 1.32, 16.58], [-4.0, 3.43, 16.8], [-2.0, 4.59, 17.51], [-2.0, 7.25, 18.75], [-2.0, 0.78, 19.46], [-4.0, 2.89, 19.67], [-2.0, 5.01, 19.89], [-4.0, 6.16, 20.6], [-2.0, 1.2, 21.84], [-4.0, 2.35, 22.54], [-2.0, 4.47, 22.76], [-4.0, 6.59, 22.98], [-4.0, 0.12, 23.69], [-3.99, 2.78, 24.93], [-1.99, 3.93, 25.6], [-3.99, 6.04, 25.86], [-3.99, 0.55, 26.08], [-1.97, 1.68, 26.79], [-2.04, 4.34, 27.97], [-3.98, 5.55, 28.73], [-4.04, 0.05, 28.97], [-1.98, 2.11, 29.16], [-3.97, 3.29, 29.62], [-6.01, 0.92, 6.9], [-0.0, 2.11, 7.06], [-6.01, 4.2, 7.34], [-0.0, 6.28, 7.48], [-6.01, 7.33, 8.35], [0.0, 2.48, 9.47], [-6.01, 3.66, 10.19], [-0.0, 5.78, 10.42], [-0.0, 0.27, 10.67], [-6.01, 1.43, 11.33], [-6.01, 4.09, 12.57], [0.0, 5.25, 13.28], [-6.01, 7.36, 13.5], [-6.01, 1.86, 13.71], [0.0, 3.01, 14.42], [0.0, 5.67, 15.66], [-6.01, 6.82, 16.37], [-6.01, 1.32, 16.58], [0.0, 3.43, 16.8], [-6.01, 4.59, 17.51], [-6.01, 7.25, 18.75], [-6.01, 0.78, 19.46], [0.0, 2.89, 19.67], [-6.01, 5.01, 19.89], [0.0, 6.16, 20.6], [-6.01, 1.2, 21.84], [0.0, 2.35, 22.54], [-6.01, 4.47, 22.76], [0.0, 6.59, 22.98], [0.0, 0.12, 23.69], [0.0, 2.77, 24.92], [-6.01, 3.92, 25.62], [-0.0, 6.05, 25.83], [0.0, 0.52, 26.06], [-6.02, 1.69, 26.79], [-5.92, 4.38, 27.97], [-0.01, 5.51, 28.73], [-7.98, 0.03, 28.95], [-6.02, 2.15, 29.17], [-0.01, 3.25, 29.76], [-5.22, 1.85, 57.12], [-4.38, 7.33, 56.51], [-2.2, 5.27, 56.42], [-6.58, 3.84, 56.35], [-3.76, 1.73, 55.13], [-0.13, 7.0, 55.12], [-0.19, 2.63, 54.27], [-2.61, 3.84, 54.17], [-5.7, 7.58, 54.21], [-5.03, 4.98, 54.15], [-1.63, 5.89, 52.97], [-5.45, 0.52, 53.06], [-6.62, 3.85, 52.04], [-0.96, 0.15, 51.88], [-2.84, 2.51, 51.88], [-0.15, 5.72, 50.84], [-5.16, 1.91, 50.84], [-1.35, 3.67, 49.8], [-7.48, 1.31, 49.8], [-1.7, 7.59, 49.67], [1.25, 5.55, 48.62], [-4.97, 3.28, 48.61], [-3.24, 6.43, 47.58], [-5.66, 7.63, 47.54], [-2.66, 3.81, 47.54], [-2.07, 1.2, 47.49], [-6.57, 2.08, 46.44], [-0.35, 4.35, 46.46], [-1.61, 7.66, 45.4], [-3.96, 3.96, 45.27], [-5.84, 6.33, 45.27], [-5.16, 1.91, 44.23], [-0.15, 5.72, 44.23], [-4.35, 7.48, 43.19], [-2.47, 5.12, 43.19], [-6.7, 3.78, 43.06], [-3.75, 1.74, 42.02], [0.04, 7.09, 42.0], [-0.24, 2.61, 40.98], [-2.66, 3.81, 40.93], [-5.66, 7.63, 40.93], [-5.07, 5.01, 40.89], [-1.56, 5.89, 39.84], [-5.35, 0.53, 39.85], [-6.62, 3.84, 38.8], [-0.96, 0.15, 38.67], [-2.84, 2.51, 38.67], [-0.15, 5.72, 37.63], [-5.16, 1.91, 37.63], [-1.33, 3.65, 36.56], [-7.47, 1.29, 36.56], [-1.69, 7.59, 36.43], [1.24, 5.62, 35.39], [-4.95, 3.35, 35.48], [-3.25, 6.38, 34.35], [-5.62, 7.65, 34.26], [-2.69, 3.77, 34.28], [-2.08, 1.15, 34.19], [-6.47, 2.22, 33.29], [-0.38, 4.36, 33.22], [-1.61, 7.39, 32.17], [-4.26, 3.82, 32.15], [-5.82, 6.41, 31.92], [-0.09, 5.64, 31.02]], "largest_force_eV_per_A": 0.022}, "notes_on_the_results": {"warnings": ["IrSb₃'s bare levels, and so the dipole, are those of its partly filled plane, and may be far from a real surface's. So may the line-up, where the crystals hardly bond.", "Another arrangement ties with the reported one, so its values could have come first."]}, "run_times": ["structure search with the learned potential PET-MAD and D3 (144 atoms): 248 s on 16 vCPUs (Intel Xeon).", "r²SCAN+rVV10 potentials and edges of a bulk crystal in our DFT code, 2 runs (5 to 16 atoms): 6 to 8 s each on 16 vCPUs (AMD EPYC).", "HSE06 band edges of a bulk crystal in our DFT code, 2 runs (5 to 16 atoms): 8 to 13 s each on 16 vCPUs (AMD EPYC).", "r²SCAN+rVV10 relaxation of a slab in our DFT code, 3 runs (64 to 144 atoms): 35 to 317 s each on 16 vCPUs (AMD EPYC).", "r²SCAN+rVV10 single point of a slab in our DFT code, 3 runs (64 to 144 atoms): 68 to 469 s each on 16 vCPUs (AMD EPYC).", "structure search with the learned potential PET-MAD and D3 (144 atoms): 274 s on 16 vCPUs (AMD EPYC).", "r²SCAN+rVV10 single point of a slab in our DFT code, 3 runs (144 atoms): 267 to 427 s each on 32 vCPUs (AMD EPYC, Intel Xeon).", "r²SCAN+rVV10 single point of a slab in our DFT code, 4 runs (64 to 80 atoms): 84 to 173 s each on 16 vCPUs (AMD EPYC, Intel Xeon).", "potentials and band edges of a bulk crystal in our DFT code, in r²SCAN+rVV10, 2 runs (5 to 16 atoms): 7 to 8 s each on 16 vCPUs (AMD EPYC, Intel Xeon).", "r²SCAN+rVV10 relaxation of a slab in our DFT code, 2 runs (144 atoms): 382 to 421 s each on 16 vCPUs (AMD EPYC, Intel Xeon).", "r²SCAN+rVV10 relaxation of a slab in our DFT code, 2 runs (64 atoms): 81 to 128 s each on 8 vCPUs (AMD EPYC).", "energies of bare slabs, with their faces cut and relaxed, in the learned potential PET-MAD with D3, 2 runs (64 atoms): 54 to 55 s each on 4 vCPUs (AMD EPYC).", "HSE06 band edges of CaZn₂P₂, at listed points and over the zone, in our DFT code (5 atoms): 12 s on 16 vCPUs (Intel Xeon).", "HSE06 band edges of IrSb₃, at listed points and over the zone, in our DFT code (16 atoms): 13 s on 16 vCPUs (AMD EPYC)."]}